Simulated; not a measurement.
{"series": "The 180° wall on (010), with the tetragonal pattern reversed and the polar layers in register, which is locally Pbca, moving so that the threefold oxygens pass through the cations' plane, into the next tetrahedron along c, in ZrO₂, on its own relaxed lattice, with a defect at (0, 0, 0) of the non-polar parent's cell, in a supercell of 168 sites", "what_changes": "the defect", "about": "These values are gathered from the members' own records, and the series may have further members that aren't given here. A pair of members is compared in the methods that have both. The methods disagree on it if two put it in opposite orders, each by more than any stated margin, and it's otherwise too close to tell if one is within that margin. Signs are counted likewise. A percentage is null where the mean size is within the margin. Agreement between methods doesn't show that they're right.", "quantities": [{"quantity": "the defect's binding energy to the wall, in eV", "methods_and_checks": ["Plane-wave PAW DFT at 0 K in the DFT code. The structures are r²SCAN+rVV10's, and the other methods are single points on those, scaled to their own lattices. No measured binding energy was found. In cells of 1.5 to 2.25 times the area, those of 54 cases in wurtzites changed on average by 7% of their mean size (one more took another form), three in PbTiO₃ by 27% and nine in HfO₂ by 23%."], "members": [{"member": "Al in place of Zr, with a charge of −1", "r²SCAN+rVV10": 0.012, "r²SCAN": 0.001, "PBEsol": 0.001, "LDA": 0.012, "HSE06": 0.001}, {"member": "Ce in place of Zr, neutral", "r²SCAN+rVV10": 0.017, "r²SCAN": 0.017, "PBEsol": 0.014, "LDA": 0.012, "HSE06": 0.013}, {"member": "Ga in place of Zr, with a charge of −1", "r²SCAN+rVV10": 0.001, "r²SCAN": 0.002, "PBEsol": 0.001, "LDA": 0.001, "HSE06": 0.002}, {"member": "Gd in place of Zr, with a charge of −1", "r²SCAN+rVV10": 0.053, "r²SCAN": 0.055, "PBEsol": 0.049, "LDA": 0.044, "HSE06": 0.057}, {"member": "Ge in place of Zr, neutral", "r²SCAN+rVV10": -0.002, "r²SCAN": -0.002, "PBEsol": -0.003, "LDA": -0.003, "HSE06": -0.003}, {"member": "Hf in place of Zr, neutral", "r²SCAN+rVV10": 0.004, "r²SCAN": 0.004, "PBEsol": 0.004, "LDA": 0.005, "HSE06": 0.002}, {"member": "La in place of Zr, with a charge of −1", "r²SCAN+rVV10": 0.083, "r²SCAN": 0.084, "PBEsol": 0.073, "LDA": 0.071, "HSE06": 0.083}, {"member": "Mg in place of Zr, with a charge of −2", "r²SCAN+rVV10": 0.039, "r²SCAN": 0.042, "PBEsol": 0.039, "LDA": 0.035, "HSE06": 0.045}, {"member": "Nb in place of Zr, with a charge of +1", "r²SCAN+rVV10": -0.006, "r²SCAN": -0.007, "PBEsol": -0.005, "LDA": -0.004, "HSE06": -0.008}, {"member": "Sc in place of Zr, with a charge of −1", "r²SCAN+rVV10": 0.017, "r²SCAN": 0.023, "PBEsol": 0.017, "LDA": 0.014, "HSE06": 0.026}, {"member": "Si in place of Zr, neutral", "note": "Deep in A the defect shifted 1 of the rows beside it by over a third of a reversal. Deep in B the defect shifted 1 of the rows beside it by over a third of a reversal. ", "r²SCAN+rVV10": -0.04, "r²SCAN": -0.04, "PBEsol": -0.035, "LDA": -0.016, "HSE06": -0.039}, {"member": "Sr in place of Zr, with a charge of −2", "r²SCAN+rVV10": 0.107, "r²SCAN": 0.112, "PBEsol": 0.1, "LDA": 0.093, "HSE06": 0.117}, {"member": "Ta in place of Zr, with a charge of +1", "r²SCAN+rVV10": -0.005, "r²SCAN": -0.006, "PBEsol": -0.005, "LDA": -0.005, "HSE06": -0.006}, {"member": "Ti in place of Zr, neutral", "r²SCAN+rVV10": -0.004, "r²SCAN": -0.005, "PBEsol": -0.002, "LDA": 0.006, "HSE06": -0.005}, {"member": "W in place of Zr, with a charge of +2", "r²SCAN+rVV10": -0.01, "r²SCAN": -0.011, "PBEsol": -0.01, "LDA": -0.009, "HSE06": -0.012}, {"member": "Y in place of Zr, with a charge of −1", "r²SCAN+rVV10": 0.042, "r²SCAN": 0.044, "PBEsol": 0.04, "LDA": 0.036, "HSE06": 0.046}], "agreement": {"margin": 0.02, "all methods": {"on_each_member's_sign": {"agree": 5, "disagree": 0, "too_close_to_tell": 11}, "on_each_pair's_order": {"agree": 67, "disagree": 0, "too_close_to_tell": 53}}, "r²SCAN against r²SCAN+rVV10": {"on_each_member's_sign": {"agree": 6, "disagree": 0, "too_close_to_tell": 10}, "on_each_pair's_order": {"agree": 79, "disagree": 0, "too_close_to_tell": 41}, "mean_difference": 0.000313, "mean_absolute_difference_as_percent_of_the_mean_size": 7.9, "mean_absolute_difference_in_changes_between_members_as_percent_of_their_mean_size": 8.8}, "PBEsol against r²SCAN+rVV10": {"on_each_member's_sign": {"agree": 6, "disagree": 0, "too_close_to_tell": 10}, "on_each_pair's_order": {"agree": 76, "disagree": 0, "too_close_to_tell": 44}, "mean_difference": -0.00188, "mean_absolute_difference_as_percent_of_the_mean_size": 10.4, "mean_absolute_difference_in_changes_between_members_as_percent_of_their_mean_size": 11.2}, "LDA against r²SCAN+rVV10": {"on_each_member's_sign": {"agree": 5, "disagree": 0, "too_close_to_tell": 11}, "on_each_pair's_order": {"agree": 70, "disagree": 0, "too_close_to_tell": 50}, "mean_difference": -0.001, "mean_absolute_difference_as_percent_of_the_mean_size": 20.8, "mean_absolute_difference_in_changes_between_members_as_percent_of_their_mean_size": 22.5}, "HSE06 against r²SCAN+rVV10": {"on_each_member's_sign": {"agree": 6, "disagree": 0, "too_close_to_tell": 10}, "on_each_pair's_order": {"agree": 76, "disagree": 0, "too_close_to_tell": 44}, "mean_difference": 0.000688, "mean_absolute_difference_as_percent_of_the_mean_size": 13.3, "mean_absolute_difference_in_changes_between_members_as_percent_of_their_mean_size": 13.9}}}, {"quantity": "the barrier of the step through the defect, as the mean of its two directions, less the clean wall's, in eV", "methods_and_checks": ["Plane-wave PAW DFT at 0 K in the DFT code. The structures are r²SCAN+rVV10's, and the other methods are single points on those, scaled to their own lattices. These barriers are for a periodic cell, and none has been checked against a measurement. In AlN eight defects' effects on one changed by 100% of their mean size, on average, in a cell of twice the area."], "members": [{"member": "Al in place of Zr, with a charge of −1", "r²SCAN+rVV10": -0.032, "r²SCAN": -0.039, "PBEsol": -0.048, "LDA": -0.073, "HSE06": -0.053}, {"member": "Ce in place of Zr, neutral", "r²SCAN+rVV10": 0.079, "r²SCAN": 0.094, "PBEsol": 0.084, "LDA": 0.073, "HSE06": 0.097}, {"member": "Ga in place of Zr, with a charge of −1", "r²SCAN+rVV10": 0.025, "r²SCAN": 0.037, "PBEsol": 0.025, "LDA": -0.007, "HSE06": 0.042}, {"member": "Gd in place of Zr, with a charge of −1", "r²SCAN+rVV10": 0.067, "r²SCAN": 0.088, "PBEsol": 0.071, "LDA": 0.045, "HSE06": 0.099}, {"member": "Ge in place of Zr, neutral", "r²SCAN+rVV10": -0.012, "r²SCAN": 0.0, "PBEsol": -0.024, "LDA": -0.066, "HSE06": -0.006}, {"member": "Hf in place of Zr, neutral", "r²SCAN+rVV10": 0.05, "r²SCAN": 0.048, "PBEsol": 0.044, "LDA": 0.046, "HSE06": 0.044}, {"member": "La in place of Zr, with a charge of −1", "r²SCAN+rVV10": 0.033, "r²SCAN": 0.057, "PBEsol": 0.038, "LDA": 0.001, "HSE06": 0.064}, {"member": "Mg in place of Zr, with a charge of −2", "r²SCAN+rVV10": 0.09, "r²SCAN": 0.108, "PBEsol": 0.1, "LDA": 0.074, "HSE06": 0.119}, {"member": "Nb in place of Zr, with a charge of +1", "r²SCAN+rVV10": 0.047, "r²SCAN": 0.033, "PBEsol": 0.053, "LDA": 0.074, "HSE06": 0.03}, {"member": "Sc in place of Zr, with a charge of −1", "r²SCAN+rVV10": 0.039, "r²SCAN": 0.045, "PBEsol": 0.042, "LDA": 0.033, "HSE06": 0.055}, {"member": "Si in place of Zr, neutral", "note": "Deep in A the defect shifted 1 of the rows beside it by over a third of a reversal. Deep in B the defect shifted 1 of the rows beside it by over a third of a reversal. Band 1 has more humps than its images resolve, so a lower form or path may have been missed. Band 3 has more humps than its images resolve, so a lower form or path may have been missed.", "r²SCAN+rVV10": -0.115, "r²SCAN": -0.085, "PBEsol": -0.181, "LDA": -0.267, "HSE06": -0.108}, {"member": "Sr in place of Zr, with a charge of −2", "r²SCAN+rVV10": 0.033, "r²SCAN": 0.061, "PBEsol": 0.038, "LDA": -0.009, "HSE06": 0.068}, {"member": "Ta in place of Zr, with a charge of +1", "r²SCAN+rVV10": 0.132, "r²SCAN": 0.118, "PBEsol": 0.135, "LDA": 0.152, "HSE06": 0.123}, {"member": "Ti in place of Zr, neutral", "r²SCAN+rVV10": -0.078, "r²SCAN": -0.079, "PBEsol": -0.085, "LDA": -0.095, "HSE06": -0.085}, {"member": "W in place of Zr, with a charge of +2", "r²SCAN+rVV10": 0.174, "r²SCAN": 0.152, "PBEsol": 0.196, "LDA": 0.228, "HSE06": 0.163}, {"member": "Y in place of Zr, with a charge of −1", "r²SCAN+rVV10": 0.08, "r²SCAN": 0.097, "PBEsol": 0.083, "LDA": 0.063, "HSE06": 0.108}], "agreement": {"margin": 0.02, "all methods": {"on_each_member's_sign": {"agree": 12, "disagree": 0, "too_close_to_tell": 4}, "on_each_pair's_order": {"agree": 88, "disagree": 5, "too_close_to_tell": 27}}, "r²SCAN against r²SCAN+rVV10": {"on_each_member's_sign": {"agree": 15, "disagree": 0, "too_close_to_tell": 1}, "on_each_pair's_order": {"agree": 94, "disagree": 0, "too_close_to_tell": 26}, "mean_difference": 0.00769, "mean_absolute_difference_as_percent_of_the_mean_size": 22.4, "mean_absolute_difference_in_changes_between_members_as_percent_of_their_mean_size": 22.9}, "PBEsol against r²SCAN+rVV10": {"on_each_member's_sign": {"agree": 15, "disagree": 0, "too_close_to_tell": 1}, "on_each_pair's_order": {"agree": 98, "disagree": 0, "too_close_to_tell": 22}, "mean_difference": -0.00256, "mean_absolute_difference_as_percent_of_the_mean_size": 15.9, "mean_absolute_difference_in_changes_between_members_as_percent_of_their_mean_size": 21.0}, "LDA against r²SCAN+rVV10": {"on_each_member's_sign": {"agree": 12, "disagree": 0, "too_close_to_tell": 4}, "on_each_pair's_order": {"agree": 94, "disagree": 0, "too_close_to_tell": 26}, "mean_difference": -0.0213, "mean_absolute_difference_as_percent_of_the_mean_size": 49.9, "mean_absolute_difference_in_changes_between_members_as_percent_of_their_mean_size": 55.8}, "HSE06 against r²SCAN+rVV10": {"on_each_member's_sign": {"agree": 15, "disagree": 0, "too_close_to_tell": 1}, "on_each_pair's_order": {"agree": 94, "disagree": 0, "too_close_to_tell": 26}, "mean_difference": 0.00925, "mean_absolute_difference_as_percent_of_the_mean_size": 26.7, "mean_absolute_difference_in_changes_between_members_as_percent_of_their_mean_size": 27.3}}}, {"quantity": "the highest climb to pass the defect, in the harder direction, less the clean wall's barrier, in eV", "methods_and_checks": ["Plane-wave PAW DFT at 0 K in the DFT code. The structures are r²SCAN+rVV10's, and the other methods are single points on those, scaled to their own lattices. These barriers are for a periodic cell, and none has been checked against a measurement. In AlN eight defects' effects on one changed by 100% of their mean size, on average, in a cell of twice the area."], "members": [{"member": "Al in place of Zr, with a charge of −1", "r²SCAN+rVV10": 0.236, "r²SCAN": 0.261, "PBEsol": 0.207, "LDA": 0.179, "HSE06": 0.281}, {"member": "Ce in place of Zr, neutral", "r²SCAN+rVV10": 0.102, "r²SCAN": 0.114, "PBEsol": 0.105, "LDA": 0.095, "HSE06": 0.115}, {"member": "Ga in place of Zr, with a charge of −1", "r²SCAN+rVV10": 0.179, "r²SCAN": 0.218, "PBEsol": 0.164, "LDA": 0.13, "HSE06": 0.24}, {"member": "Gd in place of Zr, with a charge of −1", "r²SCAN+rVV10": 0.101, "r²SCAN": 0.107, "PBEsol": 0.097, "LDA": 0.101, "HSE06": 0.114}, {"member": "Ge in place of Zr, neutral", "r²SCAN+rVV10": 0.406, "r²SCAN": 0.458, "PBEsol": 0.37, "LDA": 0.318, "HSE06": 0.502}, {"member": "Hf in place of Zr, neutral", "r²SCAN+rVV10": 0.053, "r²SCAN": 0.051, "PBEsol": 0.048, "LDA": 0.05, "HSE06": 0.046}, {"member": "La in place of Zr, with a charge of −1", "r²SCAN+rVV10": 0.17, "r²SCAN": 0.162, "PBEsol": 0.159, "LDA": 0.167, "HSE06": 0.159}, {"member": "Mg in place of Zr, with a charge of −2", "r²SCAN+rVV10": 0.115, "r²SCAN": 0.13, "PBEsol": 0.122, "LDA": 0.109, "HSE06": 0.138}, {"member": "Nb in place of Zr, with a charge of +1", "r²SCAN+rVV10": 0.101, "r²SCAN": 0.116, "PBEsol": 0.099, "LDA": 0.099, "HSE06": 0.127}, {"member": "Sc in place of Zr, with a charge of −1", "r²SCAN+rVV10": 0.039, "r²SCAN": 0.047, "PBEsol": 0.043, "LDA": 0.034, "HSE06": 0.058}, {"member": "Si in place of Zr, neutral", "note": "Deep in A the defect shifted 1 of the rows beside it by over a third of a reversal. Deep in B the defect shifted 1 of the rows beside it by over a third of a reversal. Band 1 has more humps than its images resolve, so a lower form or path may have been missed. Band 3 has more humps than its images resolve, so a lower form or path may have been missed.", "r²SCAN+rVV10": 0.57, "r²SCAN": 0.569, "PBEsol": 0.484, "LDA": 0.532, "HSE06": 0.553}, {"member": "Sr in place of Zr, with a charge of −2", "r²SCAN+rVV10": 0.2, "r²SCAN": 0.193, "PBEsol": 0.193, "LDA": 0.199, "HSE06": 0.193}, {"member": "Ta in place of Zr, with a charge of +1", "r²SCAN+rVV10": 0.167, "r²SCAN": 0.163, "PBEsol": 0.165, "LDA": 0.173, "HSE06": 0.172}, {"member": "Ti in place of Zr, neutral", "r²SCAN+rVV10": 0.059, "r²SCAN": 0.063, "PBEsol": 0.052, "LDA": 0.055, "HSE06": 0.067}, {"member": "W in place of Zr, with a charge of +2", "r²SCAN+rVV10": 0.265, "r²SCAN": 0.289, "PBEsol": 0.276, "LDA": 0.284, "HSE06": 0.311}, {"member": "Y in place of Zr, with a charge of −1", "r²SCAN+rVV10": 0.096, "r²SCAN": 0.109, "PBEsol": 0.098, "LDA": 0.081, "HSE06": 0.116}], "agreement": {"margin": 0.02, "all methods": {"on_each_member's_sign": {"agree": 16, "disagree": 0}, "on_each_pair's_order": {"agree": 100, "disagree": 3, "too_close_to_tell": 17}}, "r²SCAN against r²SCAN+rVV10": {"on_each_member's_sign": {"agree": 16, "disagree": 0}, "on_each_pair's_order": {"agree": 103, "disagree": 1, "too_close_to_tell": 16}, "mean_difference": 0.0119, "mean_absolute_difference_as_percent_of_the_mean_size": 8.2, "mean_absolute_difference_in_changes_between_members_as_percent_of_their_mean_size": 12.9}, "PBEsol against r²SCAN+rVV10": {"on_each_member's_sign": {"agree": 16, "disagree": 0}, "on_each_pair's_order": {"agree": 103, "disagree": 0, "too_close_to_tell": 17}, "mean_difference": -0.0111, "mean_absolute_difference_as_percent_of_the_mean_size": 8.1, "mean_absolute_difference_in_changes_between_members_as_percent_of_their_mean_size": 15.3}, "LDA against r²SCAN+rVV10": {"on_each_member's_sign": {"agree": 16, "disagree": 0}, "on_each_pair's_order": {"agree": 101, "disagree": 0, "too_close_to_tell": 19}, "mean_difference": -0.0158, "mean_absolute_difference_as_percent_of_the_mean_size": 10.6, "mean_absolute_difference_in_changes_between_members_as_percent_of_their_mean_size": 19.6}, "HSE06 against r²SCAN+rVV10": {"on_each_member's_sign": {"agree": 16, "disagree": 0}, "on_each_pair's_order": {"agree": 103, "disagree": 1, "too_close_to_tell": 16}, "mean_difference": 0.0208, "mean_absolute_difference_as_percent_of_the_mean_size": 14.6, "mean_absolute_difference_in_changes_between_members_as_percent_of_their_mean_size": 22.6}}}]}